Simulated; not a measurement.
{"series": "Wet etching by HO₂⁻, as an oxidant, with 3 further water molecules: Ge–SiH₃, with OH or SiH₃ on the centre", "what_changes": "the number of SiH₃ groups on the centre", "about": "These values are gathered from the members' own records, and the series may have further members that aren't given here. A pair of members is compared in the methods that have both. The methods disagree on it if two put it in opposite orders, each by more than any stated margin, and it's otherwise too close to tell if one is within that margin. Signs are counted likewise. A percentage is null where the mean size is within the margin. Agreement between methods doesn't show that they're right.", "quantities": [{"quantity": "the free-energy barrier at 25 °C, in kJ/mol, as the largest rise from the separate reactants, their complex or an intermediate", "methods_and_checks": ["Each cluster is a free molecule, whose name gives the bond that breaks after a dash, or as atoms 1 and 2 of its SMILES, and one step's rate isn't a film's etch rate. The functionals' values are def2-TZVPD single points by PySCF 2.15.1, in SMD water unless another continuum is named, on B3LYP-D4's structures, which a learned potential proposed, and with B3LYP-D4's vibrations. Any CCSD(T) is Psi4 1.11's DLPNO, with MP2's correction to the basis limit and ωB97M-V's solvation. The separate reactants are the cluster alone, and the etchant with its waters, each at 1 mol/L but for water, which is pure. Every method's barrier is along the path whose top is the lowest found by ωB97M-V, though it may start from a minimum beside that path, and every method's highest free energy is on that same path, which needn't be the lowest by the other methods. These calculations missed their check against measurements. ωB97M-V's barriers are 13 kJ/mol (17%) off on average for molecules in water, and order 49 of 53 clearly different pairs rightly, but its differences are about as far off as the measured ones are large. Against films' etch rates it's 27 kJ/mol (30%) off for Si, Ge and their compounds, and 44 (54%) too low for metals' oxides. It orders only 24 of 35 clear pairs of films rightly, and wrongly makes nitride faster than silica in dilute HF, and Ge slower than Si in H₂O₂.", "In our oxidations by peroxides, ωB97M-V is on average 14 kJ/mol (about 12% of the barrier) above CCSD(T) at 100 highest saddles whose O–O is over 1.7 Å, by up to 49, but on average level with it at 292 shorter ones. So a barrier with a long O–O is probably too high, and its choice between two mechanisms with unlike O–O lengths is unreliable.", "The products' complex is the lowest oxidised form that was found, which may lie further steps beyond the last saddle."], "members": [{"member": "Ge(OH)₃–SiH₃", "note": "Oxidation in several steps. Its record lists a doubt.", "ωB97M-V": 79.2, "PBE0-D3(BJ)": 65.1, "LC-ωPBE-D3(BJ)": 82.3, "ωB97M-V in C-PCM": 83.7}, {"member": "Ge(SiH₃)(OH)₂–SiH₃", "note": "Oxidation in several steps.", "ωB97M-V": 40.0, "r²SCAN-D4": 32.7, "LC-ωPBE-D3(BJ)": 78.6, "CCSD(T)": 40.9, "ωB97M-V in C-PCM": 40.7}, {"member": "Ge(SiH₃)₂(OH)–SiH₃", "note": "Oxidation in several steps.", "ωB97M-V": 43.8, "r²SCAN-D4": 33.3, "ωB97M-V in C-PCM": 40.7}, {"member": "Ge(SiH₃)₃–SiH₃", "note": "Oxidation in several steps. Its record lists a doubt.", "ωB97M-V": 47.1, "PBE0-D3(BJ)": 50.5, "r²SCAN-D4": 46.7, "LC-ωPBE-D3(BJ)": 84.5, "ωB97M-V in C-PCM": 45.0}]}, {"quantity": "the path's highest free energy above the separate reactants at 25 °C, in kJ/mol", "methods_and_checks": ["Each cluster is a free molecule, whose name gives the bond that breaks after a dash, or as atoms 1 and 2 of its SMILES, and one step's rate isn't a film's etch rate. The functionals' values are def2-TZVPD single points by PySCF 2.15.1, in SMD water unless another continuum is named, on B3LYP-D4's structures, which a learned potential proposed, and with B3LYP-D4's vibrations. Any CCSD(T) is Psi4 1.11's DLPNO, with MP2's correction to the basis limit and ωB97M-V's solvation. The separate reactants are the cluster alone, and the etchant with its waters, each at 1 mol/L but for water, which is pure. Every method's barrier is along the path whose top is the lowest found by ωB97M-V, though it may start from a minimum beside that path, and every method's highest free energy is on that same path, which needn't be the lowest by the other methods. These calculations missed their check against measurements. ωB97M-V's barriers are 13 kJ/mol (17%) off on average for molecules in water, and order 49 of 53 clearly different pairs rightly, but its differences are about as far off as the measured ones are large. Against films' etch rates it's 27 kJ/mol (30%) off for Si, Ge and their compounds, and 44 (54%) too low for metals' oxides. It orders only 24 of 35 clear pairs of films rightly, and wrongly makes nitride faster than silica in dilute HF, and Ge slower than Si in H₂O₂.", "In our oxidations by peroxides, ωB97M-V is on average 14 kJ/mol (about 12% of the barrier) above CCSD(T) at 100 highest saddles whose O–O is over 1.7 Å, by up to 49, but on average level with it at 292 shorter ones. So a barrier with a long O–O is probably too high, and its choice between two mechanisms with unlike O–O lengths is unreliable.", "The products' complex is the lowest oxidised form that was found, which may lie further steps beyond the last saddle."], "members": [{"member": "Ge(OH)₃–SiH₃", "ωB97M-V": 27.0, "PBE0-D3(BJ)": 29.0, "r²SCAN-D4": 21.2, "LC-ωPBE-D3(BJ)": 53.4, "ωB97M-V in C-PCM": 15.7}, {"member": "Ge(SiH₃)(OH)₂–SiH₃", "ωB97M-V": 37.1, "r²SCAN-D4": 32.7, "LC-ωPBE-D3(BJ)": 78.6, "CCSD(T)": 40.9}, {"member": "Ge(SiH₃)₂(OH)–SiH₃", "ωB97M-V": 43.8, "r²SCAN-D4": 33.3, "ωB97M-V in C-PCM": 38.7}, {"member": "Ge(SiH₃)₃–SiH₃", "ωB97M-V": 47.1, "PBE0-D3(BJ)": 50.5, "r²SCAN-D4": 46.7, "LC-ωPBE-D3(BJ)": 84.5, "ωB97M-V in C-PCM": 45.0}]}]}